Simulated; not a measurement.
{"material": "Pm-3n Nb₃Sn(110) on Pnnm PtO₂(010)", "family": "metals on semiconductors and insulators", "design": {"substrate": "PtO2", "film": "Nb3Sn", "fit": 1}, "method": "One abrupt interface between two stoichiometric slabs in vacuum, at 0 K, with the film strained to the substrate. Each crystal was relaxed beforehand in r²SCAN+rVV10 in VASP. The learned potential PET-MAD ranked its faces and endings, and with D3 chose the arrangement, and but for a ferromagnet set the film's thinning and inner displacements and each slab's far face, which DFT holds as they are. r²SCAN+rVV10 in our DFT code (PAW, 480 eV, dipole correction) relaxed up to 6 Å on each side of the interface, and the same atoms of each slab alone, for up to three pairs of endings. The values are those of the pair with the highest work of separation less what its two cuts cost in the potential. Band edges are those of the unstrained bulk crystals in HSE06, plus any spin–orbit shift from r²SCAN in VASP, lined up by the atoms' potentials in each slab's middle, and followed to the interface along any field there.", "check_against_measurements": {"summary": "The barriers were compared with published measurements on 249 pairs, whatever face was measured and with a pair's two barriers related by its measured gap, and were 0.45 eV off for electrons and 0.53 for holes (root mean square), with the largest misses on wide gaps. Their differences between two substrates under one metal beat predicting none, though for electrons only narrowly without the gaps of over 5 eV, but those between two metals on one substrate didn't: they were 0.44 eV off against 0.38, though 70% of those measured at 0.2 eV or more had the right sign. The works were compared with those of 62 pairs, mostly from liquid drops on ceramics or glass and then raised by 28% (the median by which the solid metals' calculated surface energies exceed their liquids' measured surface tensions), and were 0.76 J/m² too high on average, most of all on nitrides, SiC and diamond, and their differences were worse than predicting none (1.04 against 0.54 J/m²). The dipole is unchecked. Where two metals' barriers were calculated to differ by 0.65 eV or more, the measured difference was typically a third of that, so a ranking of metals is the calculation's, and may not hold in real contacts. The 25 electron barriers that were calculated at 0.6 eV or less, with 1.5 eV or more for holes, were 0.5 eV too low on average. About a fifth of the library was added after this comparison: most of its magnets, ordered alloys and semimetals, every crystal of over 24 atoms, and those with Pr, Nd or a noble gas. Eleven electron barriers with those metals, seven of them Cr's, were then 0.77 eV off, or 0.43 without Cr on BN, which was 2.2 eV too low. Three more were stopped unfinished.", "properties": {"electron barrier": {"bar": "missed, with an error in a change of substrate of 0.63 eV, against a bar of 0.40 and 1.31 for predicting no change", "least_change_taken_as_resolved": "0.65 eV"}, "hole barrier": {"bar": "missed, with an error in a change of substrate of 0.80 eV, against a bar of 0.40 and 1.71 for predicting no change", "least_change_taken_as_resolved": "0.8 eV"}}, "failed": {"a barrier's change between two metals on one substrate": "an error of 0.44 eV, against a bar of 0.40 and 0.38 for predicting no change", "work of separation": "an error in a change of 1.04 J/m², against a bar of 0.45 and 0.54 for predicting no change"}}, "warnings": ["Nothing tests whether the two crystals would react, or whether this interface could be grown. Other faces, endings or oxygen contents can give very different values."], "caution": "Some of these results are doubtful; see the notes after them.", "substrate": {"formula": "PtO2", "space_group": "Pnnm", "lattice_lengths_A": [4.501, 4.525, 3.154], "face": "(010)", "cells_in_the_ending": 1, "outer_planes_before_relaxing": "O, Pt at 1.1 Å, O₂ at 2.2 Å", "hse06_gap_eV": 2.11, "spin_orbit_coupling_included": true, "bare_ionisation_energy_eV": 8.48, "bare_electron_affinity_eV": 6.36}, "film": {"formula": "Nb3Sn", "space_group": "Pm-3n", "lattice_lengths_A": [5.291, 5.291, 5.291], "face": "(110)", "cells_in_the_ending": 1, "outer_planes_before_relaxing": "Nb₂, Nb₂ at 0.9 Å, Nb₂ at 1.9 Å, Sn₂ at 2.8 Å", "bare_work_function_eV": 3.62}, "fit": "1 cell of Nb₃Sn(110) on 3 of PtO₂(010), with [001] along [101], in 42.6 Å² and 122 atoms; the film is strained by +4.2% and +3.3% in the plane and −3.2% along its normal", "values": {"electron_barrier_eV": 0.52, "hole_barrier_eV": 1.59, "work_of_separation_J_per_m2": 7.54, "shortest_distance_across_A": 1.88, "interface_dipole_eV": -3.27}, "standard_errors": {}, "definitions": {"electron_barrier_eV": "The substrate's conduction edge less the Fermi level.", "hole_barrier_eV": "The Fermi level less the substrate's valence edge.", "work_of_separation_J_per_m2": "The energy to part the interface into two relaxed slabs, with the film still strained.", "shortest_distance_across_A": "The shortest distance between an atom of the substrate and one of the film.", "interface_dipole_eV": "How far joining raises the film's levels against the substrate's, from where a common vacuum level puts them."}, "search": ["the learned potential PET-MAD, with D3's dispersion, relaxed 32 placings of 3 pairs of endings, and has a work of separation of 7.47 J/m² for this one", "PtO₂ ends, before relaxing and in one cell of its face, in O, Pt at 1.1 Å, O₂ at 2.2 Å", "Nb₃Sn ends, before relaxing and in one cell of its face, in Nb₂, Nb₂ at 0.9 Å, Nb₂ at 1.9 Å, Sn₂ at 2.8 Å"], "other_endings": [], "bonding": "shortest distance across 1.88 Å (Nb–O, the film's atom first); contacts within 1.17 times their covalent radii and 0.7 Å of both atoms' shortest: Nb–O 28.2 per nm² at 1.88–2.26 Å, Nb–Pt 9.4 per nm² at 2.54–2.72 Å", "structure": {"cell_A": [[3.154, 4.501, 0.0], [-6.309, 4.501, 0.0], [0.0, 0.0, 50.4]], "symbols": "O Pt O O Pt O O Pt O O Pt O O Pt O O Pt O O Pt O O Pt O O Pt O O Pt O O Pt O O Pt O O Pt O O Pt O O Pt O O Pt O O Pt O O Pt O O Pt O O Pt O O Pt O O Pt O O Pt O O Pt O O Pt O O Pt O O Pt O O Pt O O Pt O O Pt O Sn Sn Nb Nb Nb Nb Nb Nb Sn Sn Nb Nb Nb Nb Nb Nb Sn Sn Nb Nb Nb Nb Nb Nb Sn Sn Nb Nb Nb Nb Nb Nb", "substrate_atoms": 90, "positions_from_the_learned_potential_A": [[-3.16, 7.17, 7.01], [-1.58, 6.72, 8.1], [-3.16, 6.11, 9.18], [-4.73, 3.91, 9.15], [-3.16, 4.5, 10.31], [-1.58, 5.13, 11.39], [-3.15, 7.39, 11.48], [-1.58, 6.75, 12.56], [-3.15, 6.12, 13.64], [-4.73, 3.87, 13.74], [-3.15, 4.5, 14.82], [-1.58, 5.13, 15.9], [-3.15, 7.38, 16.0], [-1.58, 6.75, 17.08], [-3.15, 6.12, 18.17], [-4.73, 3.87, 18.26], [-3.15, 4.5, 19.35], [-1.58, 5.13, 20.43], [-3.15, 7.38, 20.52], [-1.58, 6.75, 21.61], [-3.15, 6.12, 22.69], [-4.73, 3.87, 22.79], [-3.16, 4.51, 23.88], [-1.57, 5.16, 24.94], [-3.1, 7.32, 24.98], [-1.6, 6.75, 26.18], [-3.16, 6.04, 27.17], [-1.54, 7.7, 28.22], [-3.12, 4.21, 29.0], [-1.96, 5.54, 29.95], [-0.0, 2.66, 7.01], [-4.73, 6.72, 8.1], [-0.0, 1.61, 9.18], [1.58, 3.91, 9.15], [-0.0, 0.0, 10.31], [-4.73, 5.13, 11.39], [-0.0, 2.89, 11.48], [1.58, 2.25, 12.56], [0.0, 1.62, 13.64], [1.58, 3.87, 13.74], [0.0, 0.0, 14.82], [-4.73, 5.13, 15.9], [-0.0, 2.88, 16.0], [1.58, 2.25, 17.08], [0.0, 1.62, 18.17], [1.58, 3.87, 18.26], [0.0, 0.0, 19.35], [-4.73, 5.13, 20.43], [-0.0, 2.88, 20.52], [1.58, 2.25, 21.61], [0.0, 1.62, 22.69], [1.58, 3.87, 22.79], [-6.3, 4.5, 23.87], [-4.75, 5.09, 25.04], [-0.0, 2.93, 25.03], [-4.63, 6.8, 26.11], [0.04, 2.09, 27.44], [1.99, 3.96, 27.22], [-3.16, 8.68, 28.96], [-4.48, 6.38, 29.7], [-3.16, 2.66, 7.01], [-1.58, 2.21, 8.1], [-0.0, 6.11, 9.18], [-1.58, 3.91, 9.15], [-0.0, 4.5, 10.31], [1.58, 5.13, 11.39], [-3.15, 2.89, 11.48], [-1.58, 2.25, 12.56], [-0.0, 6.12, 13.64], [-1.58, 3.87, 13.74], [0.0, 4.5, 14.82], [1.58, 5.13, 15.9], [-3.15, 2.88, 16.0], [-1.58, 2.25, 17.08], [-0.0, 6.12, 18.17], [-1.58, 3.87, 18.26], [0.0, 4.5, 19.35], [1.58, 5.13, 20.43], [-3.15, 2.88, 20.52], [-1.58, 2.25, 21.61], [-0.0, 6.12, 22.69], [-1.58, 3.87, 22.79], [0.0, 4.52, 23.84], [1.58, 5.15, 24.94], [-3.18, 2.85, 25.01], [-1.61, 2.32, 26.08], [0.03, 6.07, 27.29], [-1.85, 3.92, 27.24], [0.06, 4.12, 27.52], [-1.44, 1.1, 29.48], [-2.36, 4.79, 43.39], [2.43, 4.73, 43.39], [-1.5, 7.55, 42.54], [-4.74, 6.47, 42.54], [0.03, 4.76, 41.6], [-1.54, 2.5, 41.62], [-3.03, 8.63, 40.73], [-3.21, 5.37, 40.72], [0.81, 2.51, 39.8], [-0.74, 6.99, 39.8], [1.6, 5.32, 39.02], [-1.53, 4.18, 39.02], [-3.12, 7.0, 38.02], [-4.69, 4.75, 38.03], [0.06, 6.43, 37.08], [0.02, 3.07, 37.08], [-2.33, 4.75, 36.22], [2.4, 4.75, 36.22], [-1.56, 7.57, 35.35], [-4.67, 6.43, 35.36], [0.03, 4.76, 34.41], [-1.56, 2.5, 34.43], [-3.12, 8.68, 33.44], [-3.06, 5.31, 33.42], [0.71, 2.57, 32.65], [-0.63, 6.98, 32.62], [1.53, 5.34, 31.58], [-1.51, 4.18, 31.49], [-3.08, 6.99, 31.08], [-4.72, 4.74, 31.07], [-0.24, 6.26, 29.38], [0.03, 2.45, 29.63]], "relaxed_positions_A": [[-3.16, 7.17, 7.01], [-1.58, 6.72, 8.1], [-3.16, 6.11, 9.18], [-4.73, 3.91, 9.15], [-3.16, 4.5, 10.31], [-1.58, 5.13, 11.39], [-3.15, 7.39, 11.48], [-1.58, 6.75, 12.56], [-3.15, 6.12, 13.64], [-4.73, 3.87, 13.74], [-3.15, 4.5, 14.82], [-1.58, 5.13, 15.9], [-3.15, 7.38, 16.0], [-1.58, 6.75, 17.08], [-3.15, 6.12, 18.17], [-4.73, 3.87, 18.26], [-3.15, 4.5, 19.35], [-1.58, 5.13, 20.43], [-3.15, 7.38, 20.52], [-1.58, 6.75, 21.61], [-3.15, 6.12, 22.69], [-4.73, 3.87, 22.79], [-3.16, 4.5, 23.88], [-1.57, 5.18, 24.91], [-3.09, 7.32, 24.99], [-1.59, 6.77, 26.21], [-3.17, 6.08, 27.21], [-1.5, 7.79, 28.21], [-3.13, 4.38, 28.92], [-1.93, 5.65, 29.91], [-0.0, 2.66, 7.01], [-4.73, 6.72, 8.1], [-0.0, 1.61, 9.18], [1.58, 3.91, 9.15], [-0.0, 0.0, 10.31], [-4.73, 5.13, 11.39], [-0.0, 2.89, 11.48], [1.58, 2.25, 12.56], [0.0, 1.62, 13.64], [1.58, 3.87, 13.74], [0.0, 0.0, 14.82], [-4.73, 5.13, 15.9], [0.0, 2.88, 16.0], [1.58, 2.25, 17.08], [0.0, 1.62, 18.17], [1.58, 3.87, 18.26], [0.0, 0.0, 19.35], [-4.73, 5.13, 20.43], [0.0, 2.88, 20.52], [1.58, 2.25, 21.61], [0.0, 1.62, 22.69], [1.58, 3.87, 22.79], [-6.3, 4.49, 23.87], [-4.74, 5.09, 25.02], [-0.0, 2.92, 25.02], [-4.62, 6.81, 26.11], [0.03, 2.13, 27.44], [2.02, 3.96, 27.2], [-3.11, 8.76, 28.9], [-4.48, 6.57, 29.72], [-3.16, 2.66, 7.01], [-1.58, 2.21, 8.1], [-0.0, 6.11, 9.18], [-1.58, 3.91, 9.15], [-0.0, 4.5, 10.31], [1.58, 5.13, 11.39], [-3.15, 2.89, 11.48], [-1.58, 2.25, 12.56], [0.0, 6.12, 13.64], [-1.58, 3.87, 13.74], [0.0, 4.5, 14.82], [1.58, 5.13, 15.9], [-3.15, 2.88, 16.0], [-1.58, 2.25, 17.08], [0.0, 6.12, 18.17], [-1.58, 3.87, 18.26], [0.0, 4.5, 19.35], [1.58, 5.13, 20.43], [-3.15, 2.88, 20.52], [-1.58, 2.25, 21.61], [0.0, 6.12, 22.69], [-1.58, 3.87, 22.79], [-0.0, 4.52, 23.84], [1.58, 5.15, 24.93], [-3.18, 2.85, 25.02], [-1.61, 2.33, 26.09], [0.06, 6.13, 27.35], [-1.82, 3.94, 27.21], [0.08, 4.16, 27.51], [-1.44, 1.07, 29.5], [-2.36, 4.95, 43.37], [2.43, 4.88, 43.37], [-1.49, 7.7, 42.52], [-4.74, 6.63, 42.52], [0.04, 4.91, 41.58], [-1.54, 2.66, 41.6], [-3.03, 8.79, 40.71], [-3.21, 5.53, 40.7], [0.81, 2.66, 39.79], [-0.74, 7.15, 39.79], [1.6, 5.48, 39.0], [-1.52, 4.34, 39.01], [-3.12, 7.16, 38.0], [-4.69, 4.91, 38.02], [0.06, 6.59, 37.06], [0.02, 3.23, 37.06], [-2.33, 4.9, 36.2], [2.41, 4.91, 36.2], [-1.56, 7.73, 35.34], [-4.67, 6.58, 35.34], [0.05, 4.89, 34.44], [-1.53, 2.64, 34.4], [-3.12, 8.82, 33.41], [-3.06, 5.41, 33.38], [0.74, 2.74, 32.63], [-0.66, 7.09, 32.63], [1.58, 5.57, 31.61], [-1.53, 4.27, 31.44], [-3.04, 7.13, 31.04], [-4.69, 4.85, 31.04], [-0.2, 6.41, 29.45], [-0.0, 2.45, 29.61]], "largest_force_eV_per_A": 0.072}, "notes_on_the_results": {"known_limit": "An outer plane is only partly filled on PtO₂(010) (which keeps O of a plane of O₂). Such a face's bare levels may be far from a real surface's, and so may the line-up where the crystals hardly bond. The crystals have begun to react or mix, which the values include, where atoms have lost at least half of their shortest bonds to their own crystal and are bonded to the other: 3 O of PtO₂ (from Pt to Nb). Against measurements of liquid metals on crystals with a gap, this method's works of separation did worse than predicting no change. They are those of ideal, clean faces, and can be many times the measured ones, above all on diamond, SiC and nitrides.", "warnings": ["The slab of PtO₂ carries a field, by which its levels are put 0.17 eV lower at the interface than in its middle. The values are less sure for that.", "Alone, the slab of PtO₂ has states deep in its gap, as a face that isn't fully reconstructed does. Its bare levels, the dipole and the work may therefore be far from a real surface's.", "The interface has rearranged, moving an atom of O in PtO₂ by 1.5 Å. The work includes that, and another search could end elsewhere."]}, "run_times": ["structure search with the learned potential PET-MAD and D3 (122 atoms): 447 s on 16 vCPUs (AMD EPYC).", "r²SCAN+rVV10 potentials and edges of a bulk crystal in our DFT code (6 atoms): 5 s on 16 vCPUs (AMD EPYC).", "HSE06 band edges of a bulk crystal in our DFT code (6 atoms): 6 s on 16 vCPUs (AMD EPYC).", "r²SCAN+rVV10 relaxation of a slab in our DFT code, 3 runs (32 to 122 atoms): 114 to 535 s each on 16 vCPUs (AMD EPYC, Intel Xeon).", "r²SCAN+rVV10 single point of a slab in our DFT code, 3 runs (32 to 122 atoms): 24 to 295 s each on 16 vCPUs (AMD EPYC)."]}